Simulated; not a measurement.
{"reaction": "Al(CH3)2Cl + SiCl2 → Al(SiCl3)(CH3)2", "what": "Insertion in the gas: SiCl2 inserts into the Al–Cl bond.", "about": "One reaction of two uncharged molecules in the gas. The first is a precursor for atomic layer or chemical vapour deposition, a fragment of one or the product of its earlier exchanges, and the other a co-reactant, etchant, by-product or radical that it may meet. Such reactions run where doses overlap, and are only analogues of those on a surface. The reaction was listed by rule, so the same pair may react faster in another way, and its molecules may never have been made. Each is taken as a monomer, though some, such as BH3 and many of Al's, dimerise. Formulas show which atoms are joined, and no multiple bonds.", "method": {"program": "PySCF 2.15.1, in Gaussian basis sets with density fitting. Elements beyond Kr have scalar-relativistic core potentials, and lighter ones no relativity.", "search": "The learned potential OrbMol-v2 searched each molecule's shapes, conformers and spins. It sought the path from random guesses with the bonds half made, and by drawing the free molecules together, and followed each saddle down on both sides. Isomers of one complex are taken to interconvert freely.", "structures": "The lowest few forms of each molecule and the lowest path's saddles were relaxed in ωB97X-D3(BJ), in def2-TZVP with def2-SVP on C and H. So were that path's intermediates, and the reactants' complex and the deepest one where the potential binds them by over 34 kJ/mol, in one whole spin. That functional also gave the harmonic vibrations (by finite differences), the dipoles, the Mayer bond orders and the Hirshfeld charges, whose free atoms are spherical, spin-restricted Hartree–Fock ones.", "energies": "Single points on those structures in def2-TZVPD, with no counterpoise correction. ωB97M-V is the main method, and each molecule has the spin that is lowest in it. Open shells are unrestricted, and so is a singlet saddle, pair's complex or molecule with a partly filled d shell, where ωB97X-D3(BJ) finds that lower. Those states were tested for stability only in that functional, from which the others start. The d⁰ molecules of Cr, Ru and Os were tested too, unless a doubt says otherwise, but are taken as open shells only where all four functionals prefer that by 8 kJ/mol or more, since exact exchange favours it. Other singlet molecules are restricted and untested. r²SCAN has no exact exchange, and usually puts barriers too low. Spin–orbit coupling is left out, but for the levels of free O, OH and halogen atoms, which are from separate first-order PBE0 runs in our DFT code.", "CCSD(T)": "On restricted Hartree–Fock orbitals with a frozen core, in def2-TZVPP, plus MP2's change on going to def2-QZVPP. It isn't extrapolated to a complete basis. Transition metals' outer s and p shells, and the d shells of Ga to Br and In to I, are correlated in these valence bases with no counterpoise correction, which overbinds their saddles and complexes (by up to 26 kJ/mol, or 39%, in a few tests in MP2).", "thermal_terms": "Ideal gases at 1 bar, of rigid rotors with unscaled harmonic vibrations, each in one conformer. The entropy of modes under about 100 cm⁻¹ is damped by Grimme's formula. All the methods share these terms.", "rates": "Transition-state theory from the free reactants over each saddle, with Eckart's tunnelling. That is in series with their meeting, as hard spheres 5 Å across, and with the products' parting, by detailed balance with such a meeting (or for a single product, with its falling apart at kT/h). They're forward rates, in the limit of high pressure, with any complex in a steady state. An error of 10 kJ/mol changes one eightfold at 300 °C. The shared entropies' error can be tenfold too, and isn't in the spread."}, "known_errors": ["Against measurements on small molecules, ωB97M-V missed three of our five marks. Its reaction enthalpies are off by 7 kJ/mol on average (8%) in 27 cases with no transition metal, which passed, and by 20 (24%) in 14 with one, which missed. Its 16 rates of abstraction are off threefold on average, which passed. Its 12 other rates are off twentyfold, and their changes between like cases by 106%, which missed. The worst are its only two of transition metals: Ti(NMe2)4 with NH3 is ten million times too slow, for no known reason, and Fe(CO)4 with H2, which changes spin, 20,000 times too fast. Its 20 activation energies are off by 7 kJ/mol (42%), which missed. In that order CCSD(T), which lacks that Ti case, is off by 6%, 16%, elevenfold, eightfold and 21%. Four more cases have no calculated rate. Nearly all the rates are of silanes and germanes, and none is of Mo, W, Ru, Rh or Ir, nor of an exchange between centres, a silylation, an addition to an oxo or a transfer of O.", "In 47 random cases with a rate, most of them small, a separate search from other random starts gave one over ten times higher in 1 (2%), by 300,000 times, and over ten times lower in 2.", "DFT refines only the potential's lowest saddle for a stage, unless that fails. "], "molecules": {"Al(CH3)2Cl": {"spin": "singlet", "reacting_bonds": ["Al–Cl 2.11 Å, order 1.14"], "charges_e": ["Al +0.58"], "dipole_D": 2.18, "symmetry_number": 2}, "SiCl2": {"spin": "singlet", "dipole_D": 0.89, "symmetry_number": 2}, "Al(SiCl3)(CH3)2": {"spin": "singlet", "reacting_bonds": ["Al–Si 2.44 Å, order 0.79", "Si–Cl 2.06 Å, order 1.15"], "charges_e": ["Al +0.52", "Si +0.19"], "dipole_D": 3.38, "symmetry_number": 2}}, "the_parted_bond_in_the_product": "Al–Cl 3.76 Å, order 0.04", "reaction_enthalpy_at_298_K_kJ_mol": {"ωB97M-V": -61.9, "PW6B95-D3(BJ)": -73.3, "PBE0-D3(BJ)": -90.8, "r²SCAN-D4": -86.1, "CCSD(T)": -71.4, "range": "28.9 kJ/mol, 38% of their mean size", "signs": "agree"}, "of_which_zero_point_kJ_mol": 5.0, "reaction_entropy_at_298_K_J_mol_K": -166.0, "ωB97M-V_reaction_free_energy_at_1_bar_kJ_mol": {"100 °C": 1.0, "200 °C": 18.9, "300 °C": 36.8, "400 °C": 54.7}, "paths": [{"whole_spin": "singlet", "tries": 64, "path": "The lowest found. A lower one may exist.", "stages": [{"no_barrier": "On the potential the free reactants can fall together into the product with no barrier. ωB97X-D3(BJ) single points at 26 places on that approach, from +1 to -96 kJ/mol over those molecules in their lowest spins, show none over 4 kJ/mol, though one between two of them wouldn't show, and that functional and basis tend to bind more than ωB97M-V does."}], "lowest_complexes_found": [{"what": "the reactants' complex", "enthalpy_over_the_free_reactants_at_298_K_kJ_mol": {"ωB97M-V": -81.7, "PW6B95-D3(BJ)": -87.2, "PBE0-D3(BJ)": -91.0, "r²SCAN-D4": -86.0, "range": "9.3 kJ/mol, 11% of their mean size", "signs": "agree"}, "entropy_at_298_K_J_mol_K": -176.7, "parting": ["Al–Cl 2.31 Å, order 0.60"], "forming": ["Al–Si 3.29 Å, order 0.02", "Si–Cl 2.33 Å, order 0.68"], "other_bonds_between_the_two": ["Al–Cl 2.31 Å, order 0.60"], "charge_on_the_first_reactants_atoms_e": 0.01}]}], "rates": {"no_saddle": "The methods enter only by the reaction's free energy, so their agreement says nothing of the rate's error.", "°C": [100, 200, 300, 400], "log10_rate_constant_cm3_per_molecule_and_s": {"ωB97M-V": [-9.5, -9.5, -9.7, -10.2], "PW6B95-D3(BJ)": [-9.5, -9.4, -9.4, -9.6], "PBE0-D3(BJ)": [-9.5, -9.4, -9.4, -9.4], "r²SCAN-D4": [-9.5, -9.4, -9.4, -9.4], "CCSD(T)": [-9.5, -9.4, -9.5, -9.7], "range": [0.0, 0.1, 0.3, 0.8]}, "ωB97M-V_log10_chance_per_collision": [0.0, 0.0, -0.3, -0.8], "ωB97M-V_limited_at_300_°C_by": "the reactants' meeting, so this is only a ceiling, and the need to line up can make the real rate far lower"}, "doubts": ["A single product has to lose its energy in collisions, so at a reactor's low pressure the rate can be far lower, or the product may fall apart in another way."], "run_times": ["search over shapes, conformers and spins, with the learned potential OrbMol-v2, 3 runs (3 to 13 atoms): 10 to 28 s each on 4 vCPUs (AMD EPYC).", "ωB97X-D3(BJ) relaxations and vibrations, and single points in four functionals, in PySCF, 2 runs (3 to 10 atoms): 74 to 141 s each on 4 vCPUs (AMD EPYC).", "ωB97X-D3(BJ) relaxations and vibrations, and single points in four functionals, in PySCF (13 atoms): 745 s on 8 vCPUs (AMD EPYC).", "search for a reaction's path, with the learned potential OrbMol-v2 (13 atoms): 249 s on 16 vCPUs (AMD EPYC).", "ωB97X-D3(BJ) single points along a path, in PySCF (13 atoms): 223 s on 8 vCPUs (Intel Xeon).", "ωB97X-D3(BJ) relaxation of a complex, its vibrations, and single points in four functionals, in PySCF (13 atoms): 728 s on 8 vCPUs (AMD EPYC).", "CCSD(T) in a triple-zeta basis, and MP2 in that and a quadruple-zeta one, in PySCF (10 atoms): 167 s on 8 vCPUs (AMD EPYC).", "CCSD(T) in a triple-zeta basis, and MP2 in that and a quadruple-zeta one, in PySCF (3 atoms): 32 s on 4 vCPUs (AMD EPYC).", "CCSD(T) in a triple-zeta basis, and MP2 in that and a quadruple-zeta one, in PySCF (13 atoms): 1,254 s on 16 vCPUs (Intel Xeon)."]}